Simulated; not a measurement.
{"series": "Paramagnetic pairs with Ti on a site of Si in 4H-SiC, at the charge 0", "what_changes": "its partner (a small v is a vacancy)", "about": "These values are gathered from the members' own records, and the series may have further members that aren't given here. A pair of members is compared in the methods that have both. The methods disagree on it if two put it in opposite orders, each by more than any stated margin, and it's otherwise too close to tell if one is within that margin. Signs are counted likewise. A percentage is null where the mean size is within the margin. Agreement between methods doesn't show that they're right.", "quantities": [{"quantity": "the principal hyperfine coupling of ¹³C, for the shell and along the axis where it's largest in HSE06, in MHz", "methods_and_checks": ["These are calculated by DFT in VASP, in HSE06, a dielectric-dependent PBE0, r²SCAN and PBEsol, all at HSE06's static structure, with no spin–orbit coupling. Even in the hybrids, a small isotropic part can be off by tens of per cent or more for that reason, as each record's tests on radicals show. Each cell has one k-point. For the same spin density a coupling goes as 1/S. Against measured couplings, HSE06's median error in size was 7% for nuclei other than transition-metal guests' own, which passed our check, and 39% for those, which missed it: d³ and d⁵ ions were too small, and the d⁷ and d⁸ ions of Co, Ni and Cu too large."], "members": [{"member": "As_Si, S = 1/2", "note": "on the hexagonal site of Si and the quasi-cubic site of Si; the PAW file's error in its metal's a is large. In PBEsol this coupling differs between the one k-point and a mesh by 28% of the larger.", "HSE06": -15.9, "DD-PBE0": -14.3, "r²SCAN": -11.2, "PBEsol": -7.84}, {"member": "Be_Si, S = 1", "note": "on the hexagonal site of Si and the quasi-cubic site of Si; another state is close; the PAW file's error in its metal's a is large", "HSE06": 69.1, "DD-PBE0": 61.3, "r²SCAN": 76.1, "PBEsol": 45.2}, {"member": "Cl_C, S = 1/2", "note": "on the quasi-cubic site of C and the quasi-cubic site of Si; another state is close; the PAW file's error in its metal's a is large. In PBEsol this coupling differs between the one k-point and a mesh by 17% of the larger.", "HSE06": 13.8, "DD-PBE0": 16.1, "r²SCAN": 18.6, "PBEsol": 23.1}, {"member": "F_C, S = 1/2", "note": "on the hexagonal site of Si and the quasi-cubic site of C; the PAW file's error in its metal's a is large", "HSE06": 32.4, "DD-PBE0": 32.9, "r²SCAN": 39.1, "PBEsol": 32.1}, {"member": "F_i, S = 1/2", "note": "on the quasi-cubic site of Si; the PAW file's error in its metal's a is large; never the lowest charge. In PBEsol this coupling differs between the one k-point and a mesh by 12% of the larger.", "HSE06": 15.1, "DD-PBE0": 19.0, "r²SCAN": 21.6, "PBEsol": 29.2}, {"member": "Ga_Si, S = 1/2", "note": "on the hexagonal site of Si and the quasi-cubic site of Si; its spin is spread widely. In PBEsol this coupling differs between the one k-point and a mesh by 14% of the larger."}, {"member": "H_i, S = 1/2", "note": "on the quasi-cubic site of Si; the PAW file's error in its metal's a is large; never the lowest charge", "HSE06": -13.2, "DD-PBE0": -12.7, "r²SCAN": -8.81, "PBEsol": -11.5}, {"member": "Mg_Si, S = 1", "note": "on the quasi-cubic site of Si and the quasi-cubic site of Si; another state is close; the PAW file's error in its metal's a is large", "HSE06": 68.4, "DD-PBE0": 60.6, "r²SCAN": 79.2, "PBEsol": 44.1}, {"member": "N_C, S = 1/2", "note": "on the hexagonal site of C and the quasi-cubic site of Si; the PAW file's error in its metal's a is large", "HSE06": -17.1, "DD-PBE0": -16.4, "r²SCAN": -14.8, "PBEsol": -13.6}, {"member": "N_i, S = 1/2", "note": "on the quasi-cubic site of Si", "HSE06": -33.4, "DD-PBE0": -31.7, "PBEsol": -24.9}, {"member": "P_C, S = 1/2", "note": "on the quasi-cubic site of C and the quasi-cubic site of Si; the PAW file's error in its metal's a is large; perhaps not the lowest state. In PBEsol this coupling differs between the one k-point and a mesh by 17% of the larger.", "HSE06": 16.7, "DD-PBE0": 19.8, "r²SCAN": 22.9, "PBEsol": 28.9}, {"member": "P_Si, S = 1/2", "note": "on the quasi-cubic site of Si and the quasi-cubic site of Si; the PAW file's error in its metal's a is large", "HSE06": -15.1, "DD-PBE0": -14.4, "r²SCAN": -12.9, "PBEsol": -11.8}, {"member": "S_C, S = 1", "note": "on the quasi-cubic site of C and the quasi-cubic site of Si; the PAW file's error in its metal's a is large", "HSE06": -9.0, "DD-PBE0": -8.57, "r²SCAN": -6.99, "PBEsol": -7.51}, {"member": "Sc_Si, S = 1/2", "note": "on the quasi-cubic site of Si and the quasi-cubic site of Si", "HSE06": 169.0, "DD-PBE0": 150.0, "r²SCAN": 196.0, "PBEsol": 95.7}]}, {"quantity": "the principal hyperfine coupling of ²⁹Si, for the shell and along the axis where it's largest in HSE06, in MHz", "methods_and_checks": ["These are calculated by DFT in VASP, in HSE06, a dielectric-dependent PBE0, r²SCAN and PBEsol, all at HSE06's static structure, with no spin–orbit coupling. Even in the hybrids, a small isotropic part can be off by tens of per cent or more for that reason, as each record's tests on radicals show. Each cell has one k-point. For the same spin density a coupling goes as 1/S. Against measured couplings, HSE06's median error in size was 7% for nuclei other than transition-metal guests' own, which passed our check, and 39% for those, which missed it: d³ and d⁵ ions were too small, and the d⁷ and d⁸ ions of Co, Ni and Cu too large."], "members": [{"member": "As_Si, S = 1/2", "note": "on the hexagonal site of Si and the quasi-cubic site of Si; the PAW file's error in its metal's a is large. In PBEsol this coupling differs between the one k-point and a mesh by 12% of the larger.", "HSE06": -50.3, "DD-PBE0": -51.8, "r²SCAN": -52.6, "PBEsol": -53.9}, {"member": "Be_Si, S = 1", "note": "on the hexagonal site of Si and the quasi-cubic site of Si; another state is close; the PAW file's error in its metal's a is large. In PBEsol this coupling differs between the one k-point and a mesh by 38% of the larger.", "HSE06": 14.3, "DD-PBE0": 12.7, "r²SCAN": 13.0, "PBEsol": 8.57}, {"member": "Cl_C, S = 1/2", "note": "on the quasi-cubic site of C and the quasi-cubic site of Si; another state is close; the PAW file's error in its metal's a is large. In PBEsol this coupling differs between the one k-point and a mesh by 18% of the larger.", "HSE06": -26.9, "DD-PBE0": -28.6, "r²SCAN": -27.6, "PBEsol": -33.8}, {"member": "F_C, S = 1/2", "note": "on the hexagonal site of Si and the quasi-cubic site of C; the PAW file's error in its metal's a is large", "HSE06": -82.2, "DD-PBE0": -94.5, "r²SCAN": -122.0, "PBEsol": -109.0}, {"member": "F_i, S = 1/2", "note": "on the quasi-cubic site of Si; the PAW file's error in its metal's a is large; never the lowest charge. In PBEsol this coupling differs between the one k-point and a mesh by 17% of the larger.", "HSE06": -19.5, "DD-PBE0": -23.4, "r²SCAN": -26.1, "PBEsol": -30.7}, {"member": "Ga_Si, S = 1/2", "note": "on the hexagonal site of Si and the quasi-cubic site of Si; its spin is spread widely. In PBEsol this coupling differs between the one k-point and a mesh by 37% of the larger."}, {"member": "H_i, S = 1/2", "note": "on the quasi-cubic site of Si; the PAW file's error in its metal's a is large; never the lowest charge", "HSE06": -46.9, "DD-PBE0": -48.6, "r²SCAN": -47.9, "PBEsol": -51.5}, {"member": "Mg_Si, S = 1", "note": "on the quasi-cubic site of Si and the quasi-cubic site of Si; another state is close; the PAW file's error in its metal's a is large", "HSE06": 15.7, "DD-PBE0": 13.8, "r²SCAN": 14.5, "PBEsol": 9.58}, {"member": "N_C, S = 1/2", "note": "on the hexagonal site of C and the quasi-cubic site of Si; the PAW file's error in its metal's a is large. In PBEsol this coupling differs between the one k-point and a mesh by 17% of the larger.", "HSE06": -42.9, "DD-PBE0": -45.1, "r²SCAN": -47.3, "PBEsol": -38.7}, {"member": "N_i, S = 1/2", "note": "on the quasi-cubic site of Si", "HSE06": -121.0, "DD-PBE0": -118.0, "r²SCAN": -126.0, "PBEsol": -112.0}, {"member": "P_C, S = 1/2", "note": "on the quasi-cubic site of C and the quasi-cubic site of Si; the PAW file's error in its metal's a is large; perhaps not the lowest state", "HSE06": -23.6, "DD-PBE0": -25.5, "r²SCAN": -28.4, "PBEsol": -25.2}, {"member": "P_Si, S = 1/2", "note": "on the quasi-cubic site of Si and the quasi-cubic site of Si; the PAW file's error in its metal's a is large", "HSE06": -37.3, "DD-PBE0": -38.8, "r²SCAN": -38.9}, {"member": "S_C, S = 1", "note": "on the quasi-cubic site of C and the quasi-cubic site of Si; the PAW file's error in its metal's a is large", "HSE06": -27.2, "DD-PBE0": -28.3, "r²SCAN": -31.5, "PBEsol": -26.3}, {"member": "Sc_Si, S = 1/2", "note": "on the quasi-cubic site of Si and the quasi-cubic site of Si", "HSE06": 30.8, "DD-PBE0": 27.1, "r²SCAN": 27.9, "PBEsol": 16.4}]}]}